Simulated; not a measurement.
{"property": "nucleation of a metal on a surface: a small cluster, flat against heaped", "metal": "Ta", "atoms": 6, "substrate": "W(110)", "series": ["Ta clusters on W(110), by the number of atoms", "Clusters of 6 atoms on W(110), by the metal", "Clusters of 6 Ta atoms, by the substrate"], "slab": "The slab was cut from the bulk crystal, and its lowest 48 atoms are held. Its cell has 96 atoms.", "method": "Plane-wave PAW DFT, with a dipole correction, a 3×3 k-mesh and 0.15 eV of Gaussian smearing, from which the energies are extrapolated to none. r²SCAN+rVV10 (cutoff 450 eV) chose the structures. RPBE (420 eV) and PBEsol (420 eV) relaxed those again wherever they give a value, with no wider search. Each of these has its own lattice constant. In the DFT code each final energy had a search for lower electronic states with collinear spins, which doesn't try every magnetic order. There is no spin–orbit, zero-point or thermal term, and no vibrations were calculated. The free atom is in each method's lowest state, which needn't be the real atom's.", "search": "The learned potentials PET-MAD-S v1.6.0 and PET-OMat-S v1.0.0 (with D3) relaxed 220 random, grown and altered starts, and any that split or came within 4.3 Å of its periodic image was dropped. r²SCAN+rVV10 at 450 eV on a 2×2 k-mesh shifted off Γ began to relax 15 of their low structures, and went on with 3, of which 2 had the full settings. A potential also chose some of the relaxations' steps, but every structure here ends on DFT's own forces (at most 0.06 eV/Å, or 0.08 in the other relaxed methods).", "definitions": "A cluster is heaped if an atom sits on top of others, or stands over 1.2 Å above one and clearly further from the slab, so an upright one counts. Any other is called flat, and can be tilted, puckered or even three-dimensional. Either may be a saddle. One under which a bond of the slab has parted counts apart, as reacted. Reactions, alloying and defects weren't searched for. But for their difference, the energies are of the lower of flat and heaped, and a positive binding is a gain.", "known_errors": "This method missed our own marks against measurements. In r²SCAN+rVV10, dimers' binding on metals had a median error of 47% (0.09 eV; always guessing the measured median gives 34%), too strong in 6 of 14, with the right sign in 10 of 11 changes over 0.1 eV. Lone atoms' binding, nearly all on metals, had a median error of 26% (0.53 eV; always guessing the measured median gives 15%), too strong in 21 of 26, with the right sign in 48 of 62 changes over 0.1 eV. Whether the flat cluster of six is the lower gave the observed wetting in 50 of 59 pairs, and wrongly said 'wets' in 9 and 'does not wet' in 0, while guessing that metals alone are wetted gets 50. No nitride, silica or passivated face was among these. A search of twice the effort from another seed, on 25 random pairs of this sort, ended over 0.1 eV lower for 8 of 129 structures and as much higher for 1 (by at most 1.2 eV, or 11% of that one's binding against free atoms). It found 6 forms that the first hadn't, and missed 3. With a denser mesh (and a metal one layer thicker) or a wider sheet, the binding per atom of 12 clusters of four against free atoms moved by at most 0.09 eV (2%). Heaped less flat moved by at most 0.11 eV (10% of its mean size), but for one case whose new search missed the lowest heap, by 2.0 eV.", "energies_eV": {"heaped less flat, for the whole cluster (positive if flat is lower)": {"r²SCAN+rVV10": 1.34, "RPBE": 1.15, "PBEsol": 1.33}, "binding per atom, against lone adatoms": {"r²SCAN+rVV10": 0.62, "RPBE": 0.54, "PBEsol": 0.68}, "binding of the last atom, against a lone adatom": {"r²SCAN+rVV10": 1.01, "RPBE": 0.9, "PBEsol": 1.12}, "energy per atom over the bulk metal": {"r²SCAN+rVV10": 0.29, "RPBE": 0.25, "PBEsol": 0.31}, "binding per atom, against free atoms": {"r²SCAN+rVV10": 8.01, "RPBE": 7.22, "PBEsol": 8.62}, "binding against two clusters, of 4 and 2 atoms": {"r²SCAN+rVV10": 1.19, "RPBE": 0.99, "PBEsol": 1.25}, "binding against two clusters, of 3 and 3 atoms": {"r²SCAN+rVV10": 1.2, "RPBE": 1.07, "PBEsol": 1.35}}, "agreement_on_the_sign": {"heaped less flat, for the whole cluster (positive if flat is lower)": "all 3 methods agree", "binding per atom, against lone adatoms": "all 3 methods agree"}, "structures_in_r²SCAN+rVV10": {"surface_cell_ang": [[10.95, -7.74], [7.3, 10.33]], "flat": {"shape": "planar", "raised_atoms": 0, "distances_between_neighbours_ang": [2.71, 2.71, 2.77, 2.77, 2.79, 2.79, 2.82, 3.06, 3.06], "each_atom's_nearest_in_the_slab_ang": ["W 2.65, W 2.71, W 3.05", "W 2.60, W 2.68", "W 2.65, W 2.71, W 3.05", "W 2.57, W 2.61", "W 2.60, W 2.68", "W 2.57, W 2.61"], "heights_over_the_clean_slab's_highest_atom_but_H_ang": [2.2, 2.12, 2.2, 2.11, 2.12, 2.11], "largest_move_of_a_slab_atom_but_H_ang": 0.08, "bader_charge_e": 1.15, "atoms'_Hirshfeld_moments_muB": [0.4, 0.3, 0.4, 0.1, 0.3, 0.1], "moment_of_the_cell_muB": 1.7, "work_function_eV": 3.96, "binding_within_the_cluster_lifted_off_and_frozen_eV": 19.7, "binding_of_that_frozen_cluster_to_the_slab_eV": 28.38, "distance_to_its_periodic_image_ang": 6.8, "atoms_from_its_middle_ang": ["Ta 1.41 -0.09 0.06", "Ta -0.45 -2.53 -0.02", "Ta -1.41 0.09 0.06", "Ta 2.33 -2.63 -0.03", "Ta 0.45 2.53 -0.02", "Ta -2.33 2.63 -0.03"], "nearest_slab_atoms_ang": ["W 1.36 -3.88 -2.07", "W -1.36 3.88 -2.07", "W 0.46 -1.28 -2.12", "W -0.46 1.28 -2.12", "W 3.22 -1.28 -2.08", "W -3.22 1.28 -2.08", "W 1.38 3.90 -2.13", "W -1.38 -3.90 -2.13", "W 2.31 1.32 -2.08", "W -2.31 -1.32 -2.08", "W 4.13 -3.87 -2.07", "W -4.13 3.87 -2.07"]}, "heaped": {"shape": "three-dimensional", "raised_atoms": 1, "distances_between_neighbours_ang": [2.65, 2.7, 2.7, 2.72, 2.72, 2.82, 2.84, 2.84, 2.92, 2.92], "each_atom's_nearest_in_the_slab_ang": ["W 2.64, W 2.65, W 3.03", "W 2.63, W 2.66, W 2.97", "W 2.62, W 2.64", "W 2.63, W 2.66, W 2.97", "W 2.64, W 2.65, W 3.03", "W 3.23"], "heights_over_the_clean_slab's_highest_atom_but_H_ang": [2.17, 2.13, 2.13, 2.13, 2.17, 3.3], "largest_move_of_a_slab_atom_but_H_ang": 0.16, "bader_charge_e": 1.28, "atoms'_Hirshfeld_moments_muB": [0.0, 0.0, 0.0, 0.0, 0.0, 0.0], "moment_of_the_cell_muB": 0.0, "work_function_eV": 3.96, "binding_within_the_cluster_lifted_off_and_frozen_eV": 22.13, "binding_of_that_frozen_cluster_to_the_slab_eV": 24.61, "distance_to_its_periodic_image_ang": 8.4, "atoms_from_its_middle_ang": ["Ta 0.02 -2.42 -0.17", "Ta 2.34 -0.78 -0.21", "Ta 1.41 1.99 -0.21", "Ta -1.51 1.95 -0.21", "Ta -2.28 -0.79 -0.17", "Ta 0.03 0.04 0.96"], "nearest_slab_atoms_ang": ["W 0.42 0.60 -2.20", "W 1.41 -1.94 -2.36", "W -2.30 0.68 -2.36", "W 2.31 3.27 -2.34", "W -1.41 -2.00 -2.36", "W 3.22 0.68 -2.26", "W -0.44 3.26 -2.26", "W 4.15 -1.90 -2.28", "W -3.17 3.28 -2.28", "W -0.44 -4.53 -2.29", "W -4.13 -1.92 -2.29"]}}, "lone_adatom": {"binding_against_the_free_atom_eV": {"r²SCAN+rVV10": 7.39, "RPBE": 6.69, "PBEsol": 7.94}, "in_r²SCAN+rVV10": {"each_atom's_nearest_in_the_slab_ang": ["W 2.52, W 2.52, W 2.84, W 2.84"], "heights_over_the_clean_slab's_highest_atom_but_H_ang": [1.92], "largest_move_of_a_slab_atom_but_H_ang": 0.12, "bader_charge_e": 0.31, "atoms'_Hirshfeld_moments_muB": [0.0], "moment_of_the_cell_muB": 0.0, "work_function_eV": 4.53}}, "free_atom's_unpaired_electrons": {"r²SCAN+rVV10": 3.0, "RPBE": 3.0, "PBEsol": 3.0}, "bulk_metal_cohesive_energy_eV": {"r²SCAN+rVV10": 8.31, "RPBE": 7.48, "PBEsol": 8.93}, "clean_slab_in_r²SCAN+rVV10": {"work_function_eV": 4.98}, "other_runs": "Those of the lone adatom, the clean slab and the other references are in this pair's record of two atoms, and each smaller cluster's in its own.", "run_times": ["search for a cluster's structures on the learned potential PET-MAD-S v1.6.0 (102 atoms): 398 s on 8 vCPUs (AMD EPYC).", "search for a cluster's structures on the learned potential PET-OMat-S v1.0.0 (102 atoms): 336 s on 8 vCPUs (AMD EPYC).", "r²SCAN+rVV10 points of a first look at a cluster (first steps chosen on PET-MAD-S v1.6.0, corrected to them), in the DFT code, 9 runs (102 atoms): 233 to 311 s each on 8 vCPUs (AMD EPYC).", "r²SCAN+rVV10 points of a first look at a cluster (first steps chosen on PET-OMat-S v1.0.0, corrected to them), in the DFT code, 6 runs (102 atoms): 226 to 355 s each on 8 vCPUs (AMD EPYC).", "r²SCAN+rVV10 points that relax a cluster, with the search for lower states (first steps chosen on PET-OMat-S v1.0.0, corrected to them), in the DFT code (102 atoms): 3,798 s on 32 vCPUs (Intel Xeon).", "r²SCAN+rVV10 points that relax a cluster, with the search for lower states (first steps chosen on PET-MAD-S v1.6.0, corrected to them), in the DFT code (102 atoms): 1,039 s on 32 vCPUs (AMD EPYC).", "RPBE points that relax a cluster, with the search for lower states (first steps chosen on PET-OMat-S v1.0.0, corrected to them), in the DFT code (102 atoms): 1,326 s on 32 vCPUs (AMD EPYC).", "PBEsol points that relax a cluster, with the search for lower states (first steps chosen on PET-OMat-S v1.0.0, corrected to them), in the DFT code (102 atoms): 552 s on 32 vCPUs (Intel Xeon).", "r²SCAN+rVV10 single points of a cluster lifted off its slab, with the search for lower states, in the DFT code, 2 runs (6 atoms): 642 to 783 s each on 8 vCPUs (AMD EPYC).", "RPBE points that relax a cluster, with the search for lower states (first steps chosen on PET-MAD-S v1.6.0, corrected to them), in the DFT code (102 atoms): 487 s on 32 vCPUs (AMD EPYC).", "PBEsol points that relax a cluster, with the search for lower states (first steps chosen on PET-MAD-S v1.6.0, corrected to them), in the DFT code (102 atoms): 463 s on 32 vCPUs (AMD EPYC)."]}